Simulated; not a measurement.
{"material": "Pm-3m ScRh₃(100) on I4/mcm SrS₂(001)", "family": "metals on semiconductors and insulators", "design": {"substrate": "SrS2", "film": "ScRh3", "fit": 1}, "method": "One abrupt interface between two stoichiometric slabs in vacuum, at 0 K, with the film strained to the substrate. Indices are on the axes of each space group's standard setting. Each crystal was relaxed beforehand in r²SCAN+rVV10 in VASP. The learned potential PET-MAD ranked its faces and endings, and with D3 chose the arrangement, and but for magnetic metals and some other magnets set the film's thinning and inner displacements and each slab's far face, which DFT holds as they are. r²SCAN+rVV10 in our DFT code (PAW, 480 eV, dipole correction) relaxed up to 6 Å on each side of the interface, and the same atoms of each slab alone, for up to three pairs of endings. The values are those of the pair with the highest work of separation less the cost of its two cuts, which is the potential's less what the bare slabs gain in DFT. Band edges are those of the unstrained bulk crystals in HSE06, plus any spin–orbit shift from r²SCAN in VASP, lined up by the atoms' potentials in each slab's middle, and followed to the interface along any field there.", "check_against_measurements": {"summary": "The barriers were compared with published measurements on 249 pairs, whatever face was measured and with a pair's two barriers related by its measured gap, and were 0.45 eV off for electrons and 0.53 for holes (root mean square), with the largest misses on wide gaps. Their differences between two substrates under one metal beat predicting none, though for electrons only narrowly without the gaps of over 5 eV, but those between two metals on one substrate didn't: they were 0.44 eV off against 0.38, though 70% of those measured at 0.2 eV or more had the right sign. The works were compared with those of 62 pairs, mostly from liquid drops on ceramics or glass and then raised by 28% (the median by which the solid metals' calculated surface energies exceed their liquids' measured surface tensions), and were 0.76 J/m² too high on average, most of all on nitrides, SiC and diamond, and their differences were worse than predicting none (1.04 against 0.54 J/m²). The dipole is unchecked. Where two metals' barriers were calculated to differ by 0.65 eV or more, the measured difference was typically a third of that, so a ranking of metals is the calculation's, and may not hold in real contacts. The 25 electron barriers that were calculated at 0.6 eV or less, with 1.5 eV or more for holes, were 0.5 eV too low on average. About a fifth of the library was added after this comparison: most of its magnets, ordered alloys and semimetals, every crystal of over 24 atoms, and those with Pr, Nd or a noble gas. Eleven electron barriers with those metals, seven of them Cr's, were then 0.77 eV off, or 0.43 without Cr on BN, which was 2.2 eV too low. Three more were stopped unfinished.", "properties": {"electron barrier": {"bar": "missed, with an error in a change of substrate of 0.63 eV, against a bar of 0.40 and 1.31 for predicting no change", "least_change_taken_as_resolved": "0.65 eV"}, "hole barrier": {"bar": "missed, with an error in a change of substrate of 0.80 eV, against a bar of 0.40 and 1.71 for predicting no change", "least_change_taken_as_resolved": "0.8 eV"}}, "failed": {"a barrier's change between two metals on one substrate": "an error of 0.44 eV, against a bar of 0.40 and 0.38 for predicting no change", "work of separation": "an error in a change of 1.04 J/m², against a bar of 0.45 and 0.54 for predicting no change"}}, "known_limit": "Against measurements of liquid metals on crystals with a gap, this method's works of separation did worse than predicting no change. They are those of ideal, clean faces, and can be many times the measured ones, above all on diamond, SiC and nitrides. Our DFT code often warns that a k-mesh, which is shifted off Γ, lacks the crystal's symmetry. For 107 bulk crystals with that warning, the HSE06 gaps were within 0.1 eV of VASP's. Its effect on the slabs is untested.", "warnings": ["Nothing tests how far the two crystals would react in time, or whether this interface could be grown. Other faces, endings or oxygen contents can give very different values."], "caution": "Some of these results are doubtful; see the notes after them.", "substrate": {"formula": "SrS2", "space_group": "I4/mcm", "lattice_lengths_A": [6.103, 6.103, 7.635], "face": "(001)", "cells_in_the_ending": 1, "outer_planes_before_relaxing": "S₂, Sr₂ at 1.9 Å (the cut goes through a plane of S₄, and leaves it partly filled, with S₂)", "on_the_relaxed_bare_face": "each element's outermost atom lies at a depth of 0.0 Å for S and 1.6 Å for Sr", "hse06_gap_eV": 2.38, "r2scan_rvv10_gap_without_spin_orbit_coupling_eV": 1.68, "spin_orbit_coupling_included": true, "bare_ionisation_energy_eV": 6.42, "bare_electron_affinity_eV": 4.04}, "film": {"formula": "ScRh3", "space_group": "Pm-3m", "lattice_lengths_A": [3.891, 3.891, 3.891], "face": "(100)", "cells_in_the_ending": 1, "outer_planes_before_relaxing": "Rh₂, ScRh at 1.9 Å", "on_the_relaxed_bare_face": "each element's outermost atom lies at a depth of 0.0 Å for Rh and 1.9 Å for Sc", "note": "The lattice lengths are the unstrained crystal's, and the bare levels the strained film's.", "bare_work_function_eV": 4.98}, "fit": "5 cells of ScRh₃(100) on 2 of SrS₂(001), with [02-1] along [1-10], in 74.5 Å² and 120 atoms; the film is strained by −0.8% and −0.8% in the plane and +1.0% along its normal", "values": {"electron_barrier_eV": 1.14, "hole_barrier_eV": 1.23, "work_of_separation_J_per_m2": 3.31, "shortest_distance_across_A": 2.16, "interface_dipole_eV": -0.2}, "standard_errors": {}, "definitions": {"electron_barrier_eV": "The substrate's conduction edge less the Fermi level.", "hole_barrier_eV": "The Fermi level less the substrate's valence edge.", "work_of_separation_J_per_m2": "The energy to part the interface into two relaxed slabs, with the film still strained.", "shortest_distance_across_A": "The shortest distance between an atom of the substrate and one of the film.", "interface_dipole_eV": "How far joining raises the film's levels against the substrate's, from where a common vacuum level puts them."}, "search": ["the learned potential PET-MAD, with D3's dispersion, relaxed 32 placings of 2 pairs of endings, and has a work of separation of 3.30 J/m² for this one", "SrS₂ ends, before relaxing and in one cell of its face, in S₂, Sr₂ at 1.9 Å (the cut goes through a plane of S₄, and leaves it partly filled, with S₂)", "ScRh₃ ends, before relaxing and in one cell of its face, in Rh₂, ScRh at 1.9 Å"], "other_endings": ["in the same DFT with ScRh₃ ending in ScRh, Rh₂ at 1.9 Å, which ranks 0.12 J/m² behind: electron barrier 1.19 eV, hole barrier 1.18 eV, dipole −0.77 eV and work of separation 3.19 J/m², with a bare work function of 4.47 eV for ScRh₃ and Rh–S nearest across (its joined cell's furthest atom, of S, moved 4.18 Å; less sure, for a rearranged joined cell and the start of a reaction or of mixing)"], "bonding": "shortest distance across 2.16 Å (Rh–S, the film's atom first); contacts within 1.17 times their covalent radii and 0.7 Å of both atoms' shortest: Rh–S 21.5 per nm² at 2.16–2.43 Å", "structure": {"cell_A": [[6.103, 6.103, 0.0], [-6.103, 6.103, 0.0], [0.0, 0.0, 43.2]], "symbols": "S S Sr Sr S S S S Sr Sr S S S S Sr Sr S S S S Sr Sr S S S S Sr Sr S S S S Sr Sr S S S S Sr Sr S S S S Sr Sr S S S S Sr Sr S S S S Sr Sr S S Sc Rh Rh Rh Sc Rh Rh Rh Sc Rh Rh Rh Sc Rh Rh Rh Sc Rh Rh Rh Sc Rh Rh Rh Sc Rh Rh Rh Sc Rh Rh Rh Sc Rh Rh Rh Sc Rh Rh Rh Sc Rh Rh Rh Sc Rh Rh Rh Sc Rh Rh Rh Sc Rh Rh Rh Sc Rh Rh Rh", "substrate_atoms": 60, "positions_from_the_learned_potential_A": [[-3.79, 6.85, 6.8], [3.79, 5.36, 6.79], [0.0, 6.1, 8.41], [-3.05, 9.16, 8.42], [-0.74, 9.9, 10.27], [0.74, 2.31, 10.27], [2.3, 5.36, 10.37], [-2.3, 6.85, 10.37], [-3.05, 9.15, 12.24], [0.0, 0.0, 12.24], [-3.79, 6.85, 14.15], [3.79, 5.36, 14.15], [-0.74, 8.41, 14.15], [0.74, 3.79, 14.15], [0.0, 0.0, 16.06], [-3.05, 9.15, 16.06], [-0.74, 9.9, 17.97], [0.74, 2.31, 17.97], [2.31, 5.36, 17.97], [-2.31, 6.85, 17.97], [-3.05, 9.15, 19.87], [0.0, 0.0, 19.87], [-3.83, 6.8, 21.87], [3.75, 5.3, 21.84], [-0.78, 8.35, 21.79], [0.79, 3.74, 21.88], [-0.09, 12.07, 23.69], [-3.06, 8.98, 23.82], [3.44, 6.99, 25.32], [-0.19, 8.66, 25.32], [2.32, 6.85, 6.8], [-2.32, 5.36, 6.79], [0.0, 12.2, 8.41], [-3.05, 3.05, 8.42], [-0.74, 3.8, 10.27], [0.74, 8.41, 10.27], [-3.8, 5.36, 10.37], [3.8, 6.85, 10.37], [3.05, 9.15, 12.24], [0.0, 6.1, 12.24], [2.31, 6.85, 14.15], [-2.31, 5.36, 14.15], [-0.74, 2.31, 14.15], [0.74, 9.9, 14.15], [0.0, 6.1, 16.06], [-3.05, 3.05, 16.06], [-0.74, 3.79, 17.97], [0.74, 8.41, 17.97], [-3.79, 5.36, 17.97], [3.79, 6.85, 17.97], [-3.05, 3.05, 19.87], [0.0, 6.1, 19.87], [2.38, 6.89, 21.71], [-2.27, 5.38, 21.78], [-0.77, 2.3, 21.86], [0.69, 9.87, 21.76], [0.38, 6.16, 23.68], [-3.14, 3.22, 23.61], [-1.53, 4.95, 25.41], [0.17, 2.3, 25.42], [2.31, 9.7, 36.41], [3.54, 7.25, 36.38], [-1.96, 2.98, 34.47], [1.7, 7.86, 34.47], [2.31, 9.7, 32.51], [3.53, 7.26, 32.53], [-1.96, 2.96, 30.54], [1.71, 7.87, 30.54], [2.33, 9.68, 28.57], [3.52, 7.24, 28.56], [-1.93, 2.91, 26.46], [1.68, 7.86, 26.54], [-0.13, 2.37, 36.41], [-5.01, 6.03, 36.38], [1.7, 1.76, 34.47], [5.37, 6.64, 34.47], [-0.13, 2.37, 32.51], [-5.01, 6.03, 32.53], [1.69, 1.76, 30.59], [5.35, 6.65, 30.58], [-0.14, 2.38, 28.58], [-5.01, 6.04, 28.65], [-4.25, 7.84, 26.69], [5.41, 6.6, 26.6], [1.09, 6.03, 36.41], [2.32, 3.59, 36.38], [2.92, 5.42, 34.47], [0.48, 4.2, 34.47], [1.09, 6.04, 32.51], [2.31, 3.59, 32.53], [2.9, 5.42, 30.56], [0.45, 4.21, 30.55], [1.09, 6.06, 28.58], [2.3, 3.57, 28.64], [2.89, 5.29, 26.65], [0.49, 4.24, 26.5], [4.76, 4.81, 36.41], [-0.12, 8.48, 36.38], [0.48, 10.3, 34.47], [-1.96, 9.09, 34.47], [4.75, 4.82, 32.51], [-0.13, 8.48, 32.53], [0.5, 10.31, 30.57], [-1.95, 9.09, 30.59], [4.75, 4.81, 28.67], [-0.11, 8.51, 28.59], [0.5, 10.38, 26.67], [-2.0, 9.14, 26.74], [-2.57, 7.26, 36.41], [-1.34, 4.81, 36.38], [-0.74, 6.64, 34.47], [-3.18, 5.42, 34.47], [-2.57, 7.26, 32.51], [-1.35, 4.81, 32.53], [-0.71, 6.65, 30.56], [-3.16, 5.4, 30.57], [-2.5, 7.23, 28.7], [-1.35, 4.81, 28.55], [-0.77, 6.72, 26.62], [-3.31, 5.47, 26.65]], "relaxed_positions_A": [[-3.79, 6.85, 6.8], [3.79, 5.36, 6.79], [0.0, 6.1, 8.41], [-3.05, 9.16, 8.42], [-0.74, 9.9, 10.27], [0.74, 2.31, 10.27], [2.3, 5.36, 10.37], [-2.3, 6.85, 10.37], [-3.05, 9.15, 12.24], [0.0, 0.0, 12.24], [-3.79, 6.85, 14.15], [3.79, 5.36, 14.15], [-0.74, 8.41, 14.15], [0.74, 3.79, 14.15], [0.0, 0.0, 16.06], [-3.05, 9.15, 16.06], [-0.74, 9.9, 17.97], [0.74, 2.31, 17.97], [2.31, 5.36, 17.97], [-2.31, 6.85, 17.97], [-3.05, 9.15, 19.87], [0.0, 0.0, 19.87], [-3.84, 6.82, 21.82], [3.77, 5.31, 21.81], [-0.77, 8.35, 21.76], [0.78, 3.77, 21.83], [-0.1, 12.11, 23.69], [-3.07, 8.99, 23.81], [3.45, 7.02, 25.33], [-0.2, 8.65, 25.33], [2.32, 6.85, 6.8], [-2.32, 5.36, 6.79], [0.0, 12.2, 8.41], [-3.05, 3.05, 8.42], [-0.74, 3.8, 10.27], [0.74, 8.41, 10.27], [-3.8, 5.36, 10.37], [3.8, 6.85, 10.37], [3.05, 9.15, 12.24], [0.0, 6.1, 12.24], [2.31, 6.85, 14.15], [-2.31, 5.36, 14.15], [-0.74, 2.31, 14.15], [0.74, 9.9, 14.15], [0.0, 6.1, 16.06], [-3.05, 3.05, 16.06], [-0.74, 3.79, 17.97], [0.74, 8.41, 17.97], [-3.79, 5.36, 17.97], [3.79, 6.85, 17.97], [-3.05, 3.05, 19.87], [0.0, 6.1, 19.87], [2.38, 6.89, 21.69], [-2.29, 5.38, 21.76], [-0.77, 2.33, 21.83], [0.69, 9.88, 21.73], [0.41, 6.18, 23.72], [-3.17, 3.25, 23.66], [-1.5, 4.94, 25.42], [0.19, 2.28, 25.49], [2.31, 9.68, 36.39], [3.54, 7.24, 36.36], [-1.96, 2.97, 34.46], [1.7, 7.85, 34.46], [2.31, 9.69, 32.49], [3.53, 7.24, 32.51], [-1.95, 2.95, 30.53], [1.71, 7.86, 30.53], [2.33, 9.66, 28.57], [3.52, 7.22, 28.57], [-1.93, 2.92, 26.48], [1.67, 7.85, 26.54], [-0.13, 2.36, 36.39], [-5.01, 6.02, 36.36], [1.7, 1.75, 34.46], [5.37, 6.63, 34.46], [-0.13, 2.36, 32.49], [-5.01, 6.02, 32.51], [1.69, 1.76, 30.57], [5.36, 6.65, 30.55], [-0.11, 2.37, 28.54], [-5.01, 6.02, 28.66], [-4.16, 7.76, 26.6], [5.39, 6.56, 26.59], [1.09, 6.02, 36.39], [2.32, 3.58, 36.36], [2.92, 5.41, 34.46], [0.48, 4.19, 34.46], [1.09, 6.02, 32.49], [2.31, 3.58, 32.51], [2.9, 5.41, 30.55], [0.46, 4.19, 30.54], [1.08, 6.06, 28.58], [2.31, 3.58, 28.64], [2.87, 5.3, 26.62], [0.51, 4.26, 26.49], [4.76, 4.8, 36.39], [-0.12, 8.46, 36.36], [0.48, 10.29, 34.46], [-1.96, 9.07, 34.46], [4.75, 4.8, 32.49], [-0.13, 8.46, 32.51], [0.49, 10.3, 30.56], [-1.96, 9.09, 30.59], [4.75, 4.8, 28.66], [-0.12, 8.5, 28.61], [0.5, 10.37, 26.64], [-2.02, 9.16, 26.68], [-2.57, 7.24, 36.39], [-1.34, 4.8, 36.36], [-0.74, 6.63, 34.46], [-3.18, 5.41, 34.46], [-2.57, 7.25, 32.49], [-1.35, 4.8, 32.51], [-0.71, 6.63, 30.56], [-3.17, 5.4, 30.56], [-2.51, 7.24, 28.71], [-1.35, 4.8, 28.58], [-0.79, 6.72, 26.62], [-3.3, 5.4, 26.64]], "largest_force_eV_per_A": 0.041}, "notes_on_the_results": {"warnings": ["SrS₂'s bare levels, and so the dipole, are those of its partly filled plane, and may be far from a real surface's. So may the line-up, where the crystals hardly bond.", "The joined cell has rearranged, moving an atom of S in SrS₂ by 2.9 Å, and another search could end elsewhere.", "The crystals have begun to react or mix, and the values include that. These atoms have lost at least half of their shortest bonds to their own crystal, and are bonded to the other: 4 S of SrS₂ (from S to Rh)."]}, "run_times": ["structure search with the learned potential PET-MAD and D3 (120 atoms): 209 s on 16 vCPUs (AMD EPYC).", "r²SCAN+rVV10 potentials and edges of a bulk crystal in our DFT code (6 atoms): 5 s on 16 vCPUs (AMD EPYC).", "HSE06 band edges of a bulk crystal in our DFT code (6 atoms): 10 s on 16 vCPUs (AMD EPYC).", "r²SCAN+rVV10 relaxation of a slab in our DFT code, 5 runs (60 to 120 atoms): 52 to 471 s each on 16 vCPUs (AMD EPYC, Intel Xeon).", "r²SCAN+rVV10 single point of a slab in our DFT code, 5 runs (60 to 120 atoms): 78 to 447 s each on 16 vCPUs (AMD EPYC, Intel Xeon)."]}